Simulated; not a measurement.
{"subject": "Diffusion of the Al interstitial along the Σ5 (310)[001] symmetric tilt boundary of IrAl (CsCl type)", "series": ["Interstitials diffusing along the Σ5 (310)[001] symmetric tilt boundary of IrAl (CsCl type), in which the moving element changes", "Diffusion of the Al interstitial along grain boundaries of IrAl (CsCl type), in which the boundary changes"], "method": "Plane-wave PAW r²SCAN, at a cutoff of 570 eV, with no spin–orbit coupling, zero-point energy, tunnelling or entropy. The periodic cell has 156 sites and one defect, 9.0 Å from its images. Its size is fixed, as are the atoms at its second boundary, 12.8 Å away. The perfect crystal's cell has 128 sites, and meshes that are about as dense. The perfect crystal's lowest form was also relaxed in r²SCAN in a cell of 432 sites. That changes its lowest energy by -0.33 eV in r²SCAN, and the segregation energies count from there. PBEsol and RPBE take r²SCAN's change. The perfect crystal's barriers are still the smaller cell's. A learned potential proposed the defect's forms and the hops between them, some of several atoms at once, within about 4.5 Å of the boundary. An optimiser of ours then relaxed on r²SCAN's forces the forms that might be lowest, and the forms and saddles of the lowest routes, aiming at 0.03 eV/Å, on 4 k-points and with a Gaussian smearing of 0.25 eV. Those runs had no spin. Hops in which atoms pass from site to site in a ring round the cell, or that take an antisite about half its width from the rest of the defect, were left out. Each relaxed hop was traced from end to end, in steps that move no atom by more than about 1 Å, so a short one may have no points but its ends and its top. No frequencies were calculated. Each energy is a single point on 26 k-points, with a search for lower electronic states, extrapolated from a smearing of 0.15 eV. There the program solves a few k-points and interpolates to the rest, and the search's trials take a coarser mesh. The other methods are such single points on r²SCAN's deciding structures, on 26 k-points, scaled to their own volume of IrAl: PBEsol (330 eV, lengths × 0.9984) and RPBE (330 eV, lengths × 1.0128). Lengths, charges and moments are r²SCAN's. A route is a chain of hops that carries the defect on without end, at least partly along the named direction, and its migration barrier is its highest point over that defect's lowest form. Forms with Al on the other element's site, beside an extra atom of that, were sought too, and a barrier counts from one if it's lowest. Hops to them weren't sought systematically, though any that turned up count, and that atom wasn't followed away. The clean boundary has the crystal's composition, and a strongly bound defect may mean that a real one doesn't. Each migration barrier counts from the lowest state in its own cell, so where the boundary binds the mover it can have a higher one than the crystal and still carry more.", "known_errors": "In random cases without a gap, a second search, twice as hard and on another potential, changed the easiest direction's value by 0.03 eV on average (2% of the mean value), and by over 0.1 eV in 4 of 32, and the other direction's by 0.02 eV on average (1% of the mean value), and by over 0.1 eV in 3 of 32. In tests, mostly of metals' grain boundaries, a new search in a cell of about twice the area changed the easiest direction's value by 0.15 eV on average (8% of the mean value), and by over 0.1 eV in 7 of 12, and the other direction's by 0.13 eV on average (6% of the mean value), and by over 0.1 eV in 3 of 11. One ordered boundary or interface at 0 K isn't a real one, which is more disordered and has many routes. Perfect IrAl is barely stable against vacancies, and in r²SCAN slightly unstable. ", "lab_check": "Too few measurements could be compared to pass or fail our migration barriers in conducting compounds. The mean error of r²SCAN was 1.56 eV for 3 loosely measured activation energies of guests in films of TiN (205% of their size, with all of ours too high). Such measurements disagree widely, and a film may have open gaps between its grains.", "clean_boundary": {"method": "r²SCAN", "crystal": "CsCl type", "sigma": 5, "disorientation_deg": 36.87, "energy_J_m2": 1.369, "excess_volume_A": 0.5, "work_of_separation_J_m2": 3.67, "roomiest_hole_radius_A": 2.25, "roomiest_hole_radius_in_the_bulk_A": 1.67, "repeat_in_coincidence_cells": 1, "found_by": "A search of 1,011 trials on interatomic potentials, ranked by the learned PET-MAD, varied the grains' slide, the boundary's number of atoms and its repeat, at the crystal's composition. r²SCAN relaxed the lowest candidates, and this is the lowest of those that ended soundly, or the simplest that ties with it."}, "doubts": ["Some of these results are doubtful; see the notes after them."], "in_the_perfect_crystal": [{"defect": "the Al interstitial", "searched": {"PET-MAD": {"starts": 88, "forms": 2, "paths": 355}, "r²SCAN": {"forms": 2, "paths": 2, "further_tops_looked_at": 5}}, "forms": [{"form": "A", "atoms_between_sites": ["Al", "Ir"], "Al_atom_farthest_off_a_site": {"neighbours_A": {"Ir": [2.13, 2.4, 2.4], "Al": [2.3, 2.3, 2.7, 2.7, 2.7, 2.7]}, "next_atom_beyond_those_A": 3.13, "Voronoi_volume_A3": 11.6, "from_the_nearest_Al_site_A": 1.88, "Bader_charge_e": 2.08}, "host_atoms_well_off_their_sites": 2, "over_the_lowest_form_eV": {"r²SCAN": 0.0}}, {"form": "B", "atoms_between_sites": ["Al", "Al"], "Al_atom_farthest_off_a_site": {"neighbours_A": {"Al": [2.19, 2.47, 2.47], "Ir": [2.22, 2.22, 2.7, 2.71, 2.72, 2.72]}, "next_atom_beyond_those_A": 3.04, "Voronoi_volume_A3": 11.7, "from_the_nearest_Al_site_A": 1.09}, "host_atoms_well_off_their_sites": 2, "over_the_lowest_form_eV": {"r²SCAN": 0.33}}], "main_hops": [{"hop": 1, "between_forms": ["A", "A"], "atoms_that_move_A": [["Ir", 1.16], ["Al", 0.97]], "Ir_at_the_top": {"neighbours_A": {"Al": [2.15, 2.15, 2.38, 2.38], "Ir": [2.44]}, "next_atom_beyond_those_A": 2.76, "Voronoi_volume_A3": 12.1}, "top_over_its_two_ends_eV": {"r²SCAN": [0.46, 0.46]}, "top_over_the_lowest_form_eV": {"r²SCAN": 0.46}}, {"hop": 2, "between_forms": ["B", "A"], "atoms_that_move_A": [["Al", 1.09], ["Ir", 0.84]], "Al_at_the_top": {"neighbours_A": {"Ir": [2.16, 2.29, 2.52, 2.68], "Al": [2.2, 2.41, 2.52]}, "next_atom_beyond_those_A": 2.9, "Voronoi_volume_A3": 11.7}, "top_over_its_two_ends_eV": {"r²SCAN": [0.25]}}], "lowest_route_in_any_direction": {"hops_in_a_repeat": 3, "repeat_A": 4.23, "highest_hop": 2}}], "at_the_boundary": [{"defect": "the Al interstitial", "searched": {"PET-MAD": {"starts": 241, "forms": 14, "paths": 217}, "r²SCAN": {"forms": 8, "paths": 3, "further_tops_looked_at": 1}}, "forms": [{"form": "A", "atoms_between_sites": ["Al"], "Al_atom_farthest_off_a_site": {"height_A": 0.0, "neighbours_A": {"Ir": [2.39, 2.39, 2.39, 2.39, 2.51, 2.51], "Al": [2.45, 2.45, 3.0]}, "next_atom_beyond_those_A": 3.68, "Voronoi_volume_A3": 12.0, "from_the_nearest_Al_site_A": 2.09, "Bader_charge_e": 2.14}, "host_atoms_well_off_their_sites": 1, "over_the_lowest_form_eV": {"r²SCAN": 0.0}}, {"form": "B", "antisites": ["Al on Ir"], "atoms_between_sites": ["Ir"], "Al_atom_farthest_off_a_site": {"height_A": 2.21, "neighbours_A": {"Ir": [2.33, 2.6, 2.8, 2.94, 2.95], "Al": [2.56, 2.56, 2.7, 2.7, 2.89, 2.9]}, "next_atom_beyond_those_A": 3.19, "Voronoi_volume_A3": 14.2, "from_the_nearest_Al_site_A": 2.38}, "host_atoms_well_off_their_sites": 2, "over_the_lowest_form_eV": {"r²SCAN": 0.95}}, {"form": "C", "atoms_between_sites": ["Al"], "Al_atom_farthest_off_a_site": {"height_A": 0.04, "neighbours_A": {"Ir": [2.34, 2.37, 2.67], "Al": [2.47, 2.47, 2.48, 2.48, 2.64, 2.64]}, "next_atom_beyond_those_A": 3.59, "Voronoi_volume_A3": 12.4, "from_the_nearest_Al_site_A": 2.17}, "host_atoms_well_off_their_sites": 1, "over_the_lowest_form_eV": {"r²SCAN": 1.72}}, {"form": "D", "atoms_between_sites": ["Al", "Al", "Ir"], "Al_atom_farthest_off_a_site": {"height_A": 0.16, "neighbours_A": {"Ir": [2.42, 2.42, 2.46, 2.48, 2.48, 2.51], "Al": [2.44, 2.54]}, "next_atom_beyond_those_A": 3.02, "Voronoi_volume_A3": 12.5, "from_the_nearest_Al_site_A": 1.9, "Bader_charge_e": 2.21}, "host_atoms_well_off_their_sites": 3, "over_the_lowest_form_eV": {"r²SCAN": 1.97}}, {"form": "E", "antisites": ["Al on Ir"], "atoms_between_sites": ["Ir", "Ir"], "Al_atom_farthest_off_a_site": {"height_A": 2.23, "neighbours_A": {"Ir": [2.32, 2.59, 2.69, 2.74], "Al": [2.48, 2.63, 2.67, 2.86, 2.87]}, "next_atom_beyond_those_A": 3.01, "Voronoi_volume_A3": 14.7, "from_the_nearest_Al_site_A": 2.24, "Bader_charge_e": 1.95}, "host_atoms_well_off_their_sites": 3, "over_the_lowest_form_eV": {"r²SCAN": 2.45}}, {"form": "F", "antisites": ["Al on Ir", "Ir on Al"], "atoms_between_sites": ["Al"], "Al_atom_farthest_off_a_site": {"height_A": 3.21, "neighbours_A": {"Ir": [2.37, 2.67, 2.74, 2.76], "Al": [2.51, 2.58, 2.58, 2.64, 2.66, 2.69, 2.78]}, "next_atom_beyond_those_A": 3.2, "Voronoi_volume_A3": 13.2, "from_the_nearest_Al_site_A": 2.38, "Bader_charge_e": 2.03}, "host_atoms_well_off_their_sites": 3, "over_the_lowest_form_eV": {"r²SCAN": 2.54}}, {"form": "G", "antisites": ["Al on Ir"], "atoms_between_sites": ["Ir"], "Al_atom_farthest_off_a_site": {"height_A": 1.1, "neighbours_A": {"Ir": [2.36, 2.5, 2.52, 2.63], "Al": [2.53, 2.61, 2.67, 2.85, 2.85]}, "next_atom_beyond_those_A": 3.18, "Voronoi_volume_A3": 14.4, "from_the_nearest_Al_site_A": 2.33, "Bader_charge_e": 2.06}, "host_atoms_well_off_their_sites": 2, "over_the_lowest_form_eV": {"r²SCAN": 2.74}}], "main_hops": [{"hop": 1, "between_forms": ["A", "A"], "atoms_that_move_A": [["Al", 2.99]], "Al_at_the_top": {"height_A": 0.0, "neighbours_A": {"Ir": [2.25, 2.3, 2.3], "Al": [2.64, 2.64, 2.64, 2.64]}, "next_atom_beyond_those_A": 3.22, "Voronoi_volume_A3": 14.3, "Bader_charge_e": 2.09}, "top_over_its_two_ends_eV": {"r²SCAN": [1.3, 1.3]}, "top_over_the_lowest_form_eV": {"r²SCAN": 1.3}}, {"hop": 2, "between_forms": ["A", "C"], "atoms_that_move_A": [["Al", 2.84], ["Al", 2.42]], "Al_at_the_top": {"height_A": 0.06, "neighbours_A": {"Ir": [2.26, 2.26, 2.28, 2.28], "Al": [2.5]}, "next_atom_beyond_those_A": 3.04, "Voronoi_volume_A3": 13.8}, "top_over_its_two_ends_eV": {"r²SCAN": [3.11, 1.39]}, "top_over_the_lowest_form_eV": {"r²SCAN": 3.11}}, {"hop": 3, "between_forms": ["A", "C"], "atoms_that_move_A": [["Al", 2.8], ["Al", 2.18], ["Al", 2.15]], "Al_at_the_top": {"height_A": 1.54, "neighbours_A": {"Ir": [2.28, 2.44, 2.46, 2.51], "Al": [2.61, 2.74, 2.84]}, "next_atom_beyond_those_A": 3.01, "Voronoi_volume_A3": 15.7, "Bader_charge_e": 2.14}, "top_over_its_two_ends_eV": {"r²SCAN": [3.19, 1.46]}, "top_over_the_lowest_form_eV": {"r²SCAN": 3.19}}], "lowest_route_along_[001]": {"hops_in_a_repeat": 1, "repeat_A": {"[001]": 2.99, "[1-30]": 0.0}, "highest_hop": 1, "migration_barrier_eV": {"r²SCAN": 1.3, "PBEsol": 1.28, "RPBE": 1.15}}, "lowest_route_along_[1-30]": {"hops_in_a_repeat": 2, "repeat_A": {"[001]": 2.99, "[1-30]": 9.47}, "highest_hop": 3, "migration_barrier_eV": {"r²SCAN": 3.19, "PBEsol": 3.13, "RPBE": 2.82}}}], "result": {"along [001]": {"migration_barrier_eV": {"r²SCAN": 1.3, "PBEsol": 1.28, "RPBE": 1.15}}, "along [1-30]": {"migration_barrier_eV": {"r²SCAN": 3.19, "PBEsol": 3.13, "RPBE": 2.82}}, "segregation_energy_eV_negative_if_bound": {"r²SCAN": -7.68, "PBEsol": -7.38, "RPBE": -6.83}, "easiest_top_over_the_lowest_state_in_the_perfect_crystal_eV": {"r²SCAN": -6.38, "PBEsol": -6.11, "RPBE": -5.69}, "easiest_direction_less_the_perfect_crystal_eV": {"r²SCAN": 0.72, "PBEsol": 0.77, "RPBE": 0.64}, "with_the_segregation_energy_counted": {"about": "That difference plus the segregation energy is the change in the activation energy of the flux that this defect carries, while it's dilute and in equilibrium with the perfect crystal. A strongly bound one soon fills its sites, and then gains less. Another defect may carry more.", "easiest_direction_less_the_perfect_crystal_eV": {"r²SCAN": -6.97, "PBEsol": -6.62, "RPBE": -6.19}, "agreement": "The methods agree on the sign. In r²SCAN, PBEsol and RPBE that flux has a lower activation energy along the boundary. They span 0.78 eV, or 11% of the largest."}, "log10_rates": {"about": "The common logarithm of (kT/h) exp(−E/kT), per second, with that migration barrier as E. The prefactor is assumed, and entropies and correlation are left out, so it may be off by a few powers of ten. It's for a defect that is already there.", "at_100_C": {"easiest direction": {"r²SCAN": -4.7, "PBEsol": -4.4, "RPBE": -2.6, "spread": 2.1}, "perfect crystal": {"r²SCAN": 5.1, "PBEsol": 6.0, "RPBE": 6.1, "spread": 1.0}}, "at_400_C": {"easiest direction": {"r²SCAN": 3.4, "PBEsol": 3.6, "RPBE": 4.5, "spread": 1.1}, "perfect crystal": {"r²SCAN": 8.8, "PBEsol": 9.3, "RPBE": 9.4, "spread": 0.6}}}}, "structures": {"of": "the Al interstitial, at the boundary, relaxed in r²SCAN", "cell_A": [[8.9808, 0.0, 0.0], [0.0, 9.4666, 0.0], [0.0, 0.0, 25.6128]], "boundary_at_z_A": 12.81, "symbols": "Ir Ir Ir Ir Ir Ir Ir Ir Ir Al Al Al Al Al Al Al Al Al Al Al Al Al Al Al Ir Ir Ir Ir Ir Ir Ir Ir Ir Ir Ir Ir Ir Ir Ir Ir Ir Ir Ir Ir Ir Ir Ir Ir Ir Ir Ir Ir Ir Ir Ir Ir Ir Ir Ir Ir Ir Ir Ir Ir Ir Ir Ir Ir Ir Ir Ir Ir Ir Ir Ir Ir Ir Ir Ir Ir Ir Ir Ir Ir Ir Ir Ir Ir Ir Ir Ir Ir Ir Al Al Al Al Al Al Al Al Al Al Al Al Al Al Al Al Al Al Al Al Al Al Al Al Al Al Al Al Al Al Al Al Al Al Al Al Al Al Al Al Al Al Al Al Al Al Al Al Al Al Al Al Al Al Al Al Al Al Al Al Al Al Al Al", "lowest_form_A": [[0.0, 9.08, 0.0], [0.0, 6.04, 1.29], [0.0, 6.04, 24.32], [2.99, 9.08, 0.0], [2.99, 6.04, 1.29], [2.99, 6.04, 24.32], [5.99, 9.08, 0.0], [5.99, 6.04, 1.29], [5.99, 6.04, 24.32], [1.5, 4.19, 0.0], [1.5, 1.36, 1.3], [1.5, 7.98, 1.96], [1.5, 7.98, 23.66], [1.5, 1.36, 24.31], [4.49, 4.19, 0.0], [4.49, 1.36, 1.3], [4.49, 7.98, 1.96], [4.49, 7.98, 23.66], [4.49, 1.36, 24.31], [7.48, 4.19, 0.0], [7.48, 1.36, 1.3], [7.48, 7.98, 1.96], [7.48, 7.98, 23.66], [7.48, 1.36, 24.31], [0.0, 3.26, 2.08], [0.0, 0.39, 3.07], [0.0, 7.09, 4.03], [0.0, 4.24, 4.96], [-0.0, 1.4, 5.87], [0.0, 8.05, 6.87], [-0.0, 5.22, 7.77], [-0.02, 2.38, 8.69], [-0.01, 9.05, 9.68], [-0.0, 6.2, 10.69], [-0.03, 3.42, 11.41], [-0.02, 0.26, 12.8], [-0.03, 3.43, 14.21], [-0.0, 6.22, 14.93], [-0.01, 9.06, 15.93], [-0.02, 2.39, 16.93], [-0.0, 5.23, 17.85], [0.0, 8.05, 18.74], [-0.0, 1.41, 19.74], [0.0, 4.24, 20.65], [0.0, 7.09, 21.58], [0.0, 0.39, 22.54], [0.0, 3.26, 23.53], [3.0, 3.26, 2.08], [2.99, 0.39, 3.07], [2.99, 7.09, 4.03], [2.99, 4.24, 4.96], [3.0, 1.4, 5.87], [2.99, 8.05, 6.87], [3.0, 5.22, 7.77], [3.02, 2.38, 8.69], [3.01, 9.05, 9.68], [3.0, 6.2, 10.69], [3.03, 3.42, 11.41], [3.03, 0.26, 12.8], [3.03, 3.43, 14.21], [3.0, 6.22, 14.93], [3.01, 9.06, 15.93], [3.02, 2.39, 16.93], [3.0, 5.23, 17.85], [3.0, 8.05, 18.74], [3.0, 1.41, 19.74], [2.99, 4.24, 20.65], [2.99, 7.09, 21.58], [2.99, 0.39, 22.54], [2.99, 3.26, 23.53], [5.99, 3.26, 2.08], [5.99, 0.39, 3.07], [5.99, 7.09, 4.03], [5.99, 4.24, 4.96], [5.99, 1.4, 5.87], [5.99, 8.05, 6.87], [5.99, 5.22, 7.76], [5.99, 2.37, 8.71], [5.99, 9.06, 9.68], [5.99, 6.2, 10.69], [5.99, 3.41, 11.48], [5.99, 0.34, 12.8], [5.99, 3.42, 14.14], [5.99, 6.21, 14.92], [5.99, 9.07, 15.93], [5.99, 2.38, 16.9], [5.99, 5.23, 17.85], [5.99, 8.05, 18.74], [5.99, 1.4, 19.74], [5.99, 4.25, 20.65], [5.99, 7.09, 21.58], [5.99, 0.39, 22.55], [5.99, 3.26, 23.53], [1.5, 5.17, 3.07], [1.5, 2.36, 3.98], [1.5, 8.95, 4.96], [1.5, 6.16, 5.89], [1.5, 3.31, 6.84], [1.5, 0.49, 7.77], [1.5, 7.09, 8.78], [1.5, 4.32, 9.66], [1.5, 2.25, 12.81], [1.5, 8.08, 11.48], [1.5, 5.25, 12.81], [1.5, 8.09, 14.13], [1.5, 1.46, 15.13], [1.5, 4.33, 15.96], [1.5, 7.1, 16.83], [1.5, 0.5, 17.84], [1.5, 3.31, 18.77], [1.5, 6.16, 19.73], [1.5, 8.96, 20.65], [1.5, 2.36, 21.64], [1.5, 5.18, 22.54], [4.49, 5.18, 3.07], [4.49, 2.36, 3.97], [4.49, 8.95, 4.96], [4.49, 6.16, 5.88], [4.5, 3.31, 6.84], [4.5, 0.5, 7.78], [4.5, 7.09, 8.78], [4.53, 4.31, 9.65], [4.51, 1.45, 10.83], [4.51, 8.07, 11.49], [4.47, 5.2, 12.81], [4.51, 8.08, 14.13], [4.51, 1.46, 14.77], [4.53, 4.31, 15.96], [4.5, 7.1, 16.84], [4.5, 0.5, 17.83], [4.5, 3.31, 18.78], [4.49, 6.16, 19.73], [4.49, 8.95, 20.65], [4.49, 2.36, 21.64], [4.49, 5.18, 22.55], [7.48, 5.18, 3.07], [7.48, 2.36, 3.97], [7.48, 8.95, 4.96], [7.49, 6.16, 5.88], [7.47, 3.31, 6.84], [7.48, 0.5, 7.78], [7.48, 7.09, 8.78], [7.45, 4.3, 9.65], [7.46, 1.45, 10.83], [7.47, 8.07, 11.49], [7.5, 5.2, 12.81], [7.47, 8.08, 14.13], [7.46, 1.46, 14.77], [7.45, 4.31, 15.96], [7.48, 7.1, 16.84], [7.48, 0.5, 17.83], [7.47, 3.31, 18.78], [7.49, 6.16, 19.73], [7.48, 8.95, 20.65], [7.48, 2.36, 21.64], [7.48, 5.18, 22.55], [1.5, 1.45, 10.5]], "top_of_the_easiest_route_A": [[0.0, 9.08, 0.0], [0.0, 6.04, 1.29], [0.0, 6.04, 24.32], [2.99, 9.08, 0.0], [2.99, 6.04, 1.29], [2.99, 6.04, 24.32], [5.99, 9.08, 0.0], [5.99, 6.04, 1.29], [5.99, 6.04, 24.32], [1.5, 4.19, 0.0], [1.5, 1.36, 1.3], [1.5, 7.98, 1.96], [1.5, 7.98, 23.66], [1.5, 1.36, 24.31], [4.49, 4.19, 0.0], [4.49, 1.36, 1.3], [4.49, 7.98, 1.96], [4.49, 7.98, 23.66], [4.49, 1.36, 24.31], [7.48, 4.19, 0.0], [7.48, 1.36, 1.3], [7.48, 7.98, 1.96], [7.48, 7.98, 23.66], [7.48, 1.36, 24.31], [0.0, 3.26, 2.08], [0.0, 0.39, 3.07], [0.0, 7.09, 4.03], [0.0, 4.24, 4.97], [0.0, 1.41, 5.87], [0.0, 8.05, 6.86], [-0.0, 5.22, 7.77], [-0.0, 2.37, 8.7], [-0.03, 9.06, 9.64], [-0.05, 6.16, 10.67], [0.01, 3.4, 11.49], [0.02, 0.47, 12.81], [0.01, 3.4, 14.12], [-0.05, 6.16, 14.95], [-0.03, 9.07, 15.97], [-0.0, 2.38, 16.91], [-0.0, 5.22, 17.84], [0.0, 8.05, 18.75], [0.01, 1.41, 19.74], [0.0, 4.24, 20.65], [0.0, 7.09, 21.58], [0.0, 0.39, 22.54], [0.0, 3.26, 23.53], [3.0, 3.26, 2.08], [2.99, 0.39, 3.07], [2.99, 7.09, 4.03], [2.99, 4.24, 4.97], [2.99, 1.41, 5.88], [2.99, 8.05, 6.88], [2.99, 5.23, 7.78], [3.0, 2.4, 8.7], [2.99, 9.05, 9.73], [2.99, 6.27, 10.73], [3.0, 3.49, 11.38], [3.0, -0.57, 12.8], [3.0, 3.5, 14.23], [2.99, 6.27, 14.88], [3.0, 9.05, 15.88], [3.0, 2.4, 16.91], [3.0, 5.23, 17.83], [2.99, 8.05, 18.74], [2.99, 1.41, 19.74], [2.99, 4.24, 20.64], [2.99, 7.09, 21.58], [2.99, 0.39, 22.54], [3.0, 3.26, 23.53], [5.99, 3.26, 2.08], [5.99, 0.39, 3.07], [5.99, 7.09, 4.03], [5.99, 4.24, 4.97], [5.98, 1.41, 5.87], [5.98, 8.05, 6.86], [5.99, 5.22, 7.77], [5.99, 2.37, 8.7], [6.02, 9.06, 9.64], [6.03, 6.16, 10.67], [5.98, 3.4, 11.49], [5.98, 0.47, 12.81], [5.98, 3.4, 14.12], [6.04, 6.16, 14.95], [6.02, 9.07, 15.97], [5.99, 2.38, 16.91], [5.99, 5.22, 17.84], [5.98, 8.05, 18.75], [5.98, 1.41, 19.74], [5.99, 4.24, 20.65], [5.99, 7.09, 21.58], [5.99, 0.39, 22.54], [5.99, 3.26, 23.53], [1.5, 5.18, 3.07], [1.5, 2.36, 3.98], [1.5, 8.95, 4.96], [1.5, 6.16, 5.89], [1.5, 3.31, 6.85], [1.52, 0.5, 7.8], [1.5, 7.1, 8.79], [1.47, 4.33, 9.66], [3.0, 1.68, 12.81], [1.27, 8.02, 11.45], [1.52, 5.2, 12.81], [1.27, 8.03, 14.17], [1.45, 1.49, 14.95], [1.47, 4.34, 15.95], [1.5, 7.1, 16.82], [1.52, 0.5, 17.82], [1.5, 3.31, 18.76], [1.5, 6.16, 19.72], [1.5, 8.95, 20.65], [1.5, 2.36, 21.64], [1.5, 5.18, 22.54], [4.49, 5.18, 3.07], [4.49, 2.36, 3.98], [4.49, 8.95, 4.96], [4.49, 6.16, 5.89], [4.49, 3.31, 6.85], [4.47, 0.5, 7.8], [4.49, 7.1, 8.79], [4.52, 4.33, 9.66], [4.53, 1.49, 10.67], [4.72, 8.02, 11.45], [4.47, 5.2, 12.81], [4.72, 8.03, 14.17], [4.54, 1.49, 14.94], [4.52, 4.34, 15.95], [4.49, 7.1, 16.82], [4.47, 0.5, 17.82], [4.49, 3.31, 18.76], [4.49, 6.16, 19.72], [4.49, 8.95, 20.65], [4.49, 2.36, 21.64], [4.49, 5.18, 22.54], [7.48, 5.18, 3.07], [7.48, 2.36, 3.98], [7.48, 8.95, 4.96], [7.48, 6.16, 5.88], [7.48, 3.31, 6.84], [7.48, 0.51, 7.75], [7.48, 7.09, 8.76], [7.48, 4.24, 9.69], [7.48, 1.48, 10.85], [7.49, 8.14, 11.5], [7.49, 5.23, 12.81], [7.48, 8.14, 14.12], [7.49, 1.48, 14.76], [7.48, 4.24, 15.93], [7.48, 7.09, 16.86], [7.48, 0.51, 17.86], [7.48, 3.31, 18.77], [7.48, 6.16, 19.73], [7.48, 8.95, 20.65], [7.48, 2.36, 21.63], [7.48, 5.18, 22.54], [1.46, 1.49, 10.67]]}, "notes_on_the_results": {"doubts": ["For the Al interstitial, at the boundary: its highest hop along [1-30] moves 3 atoms at once, by 7.1 Å in all, in a cell only 9.0 Å wide, so its barrier may depend on that width."]}, "run_times": ["search for forms and paths on the learned potential PET-MAD (157 atoms): 2,617 s on 16 vCPUs (AMD EPYC).", "r²SCAN relaxations of forms, paths and saddles in the DFT code, 15 runs (129 to 157 atoms): 309 to 4,066 s each on 8 vCPUs (AMD EPYC, Intel Xeon).", "search for forms and paths on the learned potential PET-MAD, 8 runs (129 to 157 atoms): 3 to 3,322 s each on 8 vCPUs (AMD EPYC, Intel Xeon).", "r²SCAN single point, with a search for lower electronic states, in the DFT code, 12 runs (128 to 157 atoms): 322 to 2,521 s each on 16 vCPUs (AMD EPYC, Intel Xeon).", "PBEsol stresses of the perfect crystal, for its lattice, in the DFT code (2 atoms): 8 s on 16 vCPUs (AMD EPYC).", "PBEsol single point, with a search for lower electronic states, in the DFT code, 4 runs (128 to 157 atoms): 93 to 257 s each on 16 vCPUs (AMD EPYC, Intel Xeon).", "RPBE stresses of the perfect crystal, for its lattice, in the DFT code (2 atoms): 8 s on 16 vCPUs (AMD EPYC).", "RPBE single point, with a search for lower electronic states, in the DFT code, 4 runs (128 to 157 atoms): 83 to 433 s each on 16 vCPUs (AMD EPYC, Intel Xeon).", "PBEsol single point, with a search for lower electronic states, in the DFT code, 3 runs (129 to 156 atoms): 15 to 20 s each on one H200.", "RPBE single point, with a search for lower electronic states, in the DFT code, 3 runs (129 to 156 atoms): 16 to 19 s each on one H200.", "r²SCAN single point, with a search for lower electronic states, in the DFT code, 4 runs (129 atoms): 38 to 41 s each on one H200.", "r²SCAN relaxation (129 atoms): 159 s on 8 vCPUs (AMD EPYC).", "r²SCAN single point, with a search for lower electronic states, in the DFT code, 3 runs (129 to 433 atoms): 39 to 108 s each on one H100.", "r²SCAN relaxation (433 atoms): 23 s on one H100."]}